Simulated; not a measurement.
{"material": "P6₃/mmc C(0001) on Pmn2₁ AgCd₂GaS₄(100)", "family": "metals on semiconductors and insulators", "design": {"substrate": "AgCd2GaS4", "film": "C P6_3/mmc", "fit": 1}, "method": "One abrupt interface between two stoichiometric slabs in vacuum, at 0 K, with the film strained to the substrate. Indices are on the axes of each space group's standard setting. Each crystal was relaxed beforehand in r²SCAN+rVV10 in VASP. The learned potential PET-MAD ranked its faces and endings, and with D3 chose the arrangement, and but for magnetic metals and some other magnets set the film's thinning and inner displacements and each slab's far face, which DFT holds as they are. r²SCAN+rVV10 in our DFT code (PAW, 480 eV, dipole correction) relaxed up to 6 Å on each side of the interface, and the same atoms of each slab alone, for up to three pairs of endings. The values are those of the pair with the highest work of separation less the cost of its two cuts, which is the potential's less what the bare slabs gain in DFT. Band edges are those of the unstrained bulk crystals in HSE06, plus any spin–orbit shift from r²SCAN in VASP, lined up by the atoms' potentials in each slab's middle, and followed to the interface along any field there.", "check_against_measurements": {"summary": "The barriers were compared with published measurements on 249 pairs, whatever face was measured and with a pair's two barriers related by its measured gap, and were 0.45 eV off for electrons and 0.53 for holes (root mean square), with the largest misses on wide gaps. Their differences between two substrates under one metal beat predicting none, though for electrons only narrowly without the gaps of over 5 eV, but those between two metals on one substrate didn't: they were 0.44 eV off against 0.38, though 70% of those measured at 0.2 eV or more had the right sign. The works were compared with those of 62 pairs, mostly from liquid drops on ceramics or glass and then raised by 28% (the median by which the solid metals' calculated surface energies exceed their liquids' measured surface tensions), and were 0.76 J/m² too high on average, most of all on nitrides, SiC and diamond, and their differences were worse than predicting none (1.04 against 0.54 J/m²). The dipole is unchecked. Where two metals' barriers were calculated to differ by 0.65 eV or more, the measured difference was typically a third of that, so a ranking of metals is the calculation's, and may not hold in real contacts. The 25 electron barriers that were calculated at 0.6 eV or less, with 1.5 eV or more for holes, were 0.5 eV too low on average. About a fifth of the library was added after this comparison: most of its magnets, ordered alloys and semimetals, every crystal of over 24 atoms, and those with Pr, Nd or a noble gas. Eleven electron barriers with those metals, seven of them Cr's, were then 0.77 eV off, or 0.43 without Cr on BN, which was 2.2 eV too low. Three more were stopped unfinished.", "properties": {"electron barrier": {"bar": "missed, with an error in a change of substrate of 0.63 eV, against a bar of 0.40 and 1.31 for predicting no change", "least_change_taken_as_resolved": "0.65 eV"}, "hole barrier": {"bar": "missed, with an error in a change of substrate of 0.80 eV, against a bar of 0.40 and 1.71 for predicting no change", "least_change_taken_as_resolved": "0.8 eV"}}, "failed": {"a barrier's change between two metals on one substrate": "an error of 0.44 eV, against a bar of 0.40 and 0.38 for predicting no change", "work of separation": "an error in a change of 1.04 J/m², against a bar of 0.45 and 0.54 for predicting no change"}}, "known_limit": "Against measurements of liquid metals on crystals with a gap, this method's works of separation did worse than predicting no change. They are those of ideal, clean faces, and can be many times the measured ones, above all on diamond, SiC and nitrides.", "warnings": ["Nothing tests how far the two crystals would react in time, or whether this interface could be grown. Other faces, endings or oxygen contents can give very different values."], "caution": "Some of these results are doubtful; see the notes after them.", "substrate": {"formula": "AgCd2GaS4", "space_group": "Pmn2_1", "lattice_lengths_A": [8.135, 6.902, 6.609], "face": "(100)", "cells_in_the_ending": 1, "outer_planes_before_relaxing": "Cd₂S₂, AgGaS₂ at 2.2 Å", "on_the_relaxed_bare_face": "each element's outermost atom lies at a depth of 0.0 Å for S, 0.9 Å for Cd, 2.3 Å for Ag and 2.4 Å for Ga", "hse06_gap_eV": 2.23, "r2scan_rvv10_gap_without_spin_orbit_coupling_eV": 1.56, "spin_orbit_coupling_included": true, "bare_ionisation_energy_eV": 6.57, "bare_electron_affinity_eV": 4.34}, "film": {"formula": "C", "space_group": "P6_3/mmc", "lattice_lengths_A": [2.456, 2.456, 6.64], "face": "(0001)", "cells_in_the_ending": 1, "outer_planes_before_relaxing": "C₂, C₂ at 3.3 Å", "note": "The lattice lengths are the unstrained crystal's, and the bare levels the strained film's.", "bare_work_function_eV": 4.43}, "fit": "17 cells of C(0001) on 2 of AgCd₂GaS₄(100), with [5-4-10] along [001], in 91.2 Å² and 232 atoms; the film is strained by +3.1% and −0.4% in the plane and +0.4% along its normal", "values": {"electron_barrier_eV": 0.39, "hole_barrier_eV": 1.84, "work_of_separation_J_per_m2": 0.24, "shortest_distance_across_A": 3.19, "interface_dipole_eV": -0.3}, "standard_errors": {"electron_barrier_eV": 0.14, "hole_barrier_eV": 0.14, "interface_dipole_eV": 0.13, "shortest_distance_across_A": 0.11}, "definitions": {"electron_barrier_eV": "The substrate's conduction edge less the Fermi level.", "hole_barrier_eV": "The Fermi level less the substrate's valence edge.", "work_of_separation_J_per_m2": "The energy to part the interface into two relaxed slabs, with the film still strained.", "shortest_distance_across_A": "The shortest distance between an atom of the substrate and one of the film.", "interface_dipole_eV": "How far joining raises the film's levels against the substrate's, from where a common vacuum level puts them.", "standard_errors": "Rough allowances for tied endings, a field in a slab, charge in r²SCAN's bands or a semimetal's gap on the k-mesh. They aren't statistical, and leave out the method's own error."}, "search": ["the learned potential PET-MAD, with D3's dispersion, relaxed 64 placings of 2 pairs of endings, and has a work of separation of 0.15 J/m² for this one", "AgCd₂GaS₄ ends, before relaxing and in one cell of its face, in Cd₂S₂, AgGaS₂ at 2.2 Å", "C ends, before relaxing and in one cell of its face, in C₂, C₂ at 3.3 Å"], "other_endings": ["in the same DFT with AgCd₂GaS₄ ending in AgGaS₂, Cd₂S₂ at 2.0 Å, which ranks 0.00 J/m² behind: electron barrier 0.20 eV, hole barrier 2.02 eV, dipole −0.15 eV and work of separation 0.24 J/m², with a bare ionisation energy of 6.60 eV for AgCd₂GaS₄ and C–S nearest across (its joined cell's furthest atom, of Ag, moved 0.70 Å; less sure, for charge in r²SCAN's own bands)", "another pair of endings ties with the first, in this ranking or in the potential's alone, so its values could have come first"], "bonding": "shortest distance across 3.19 Å (C–S, the film's atom first); contacts within 1.17 times their covalent radii and 0.7 Å of both atoms' shortest: none", "structure": {"cell_A": [[6.609, 0.0, 0.0], [0.0, 13.805, 0.0], [0.0, 0.0, 50.4]], "symbols": "Ag Ga S S S Cd Cd S Ag Ga S S S Cd Cd S Ag Ga S S S Cd Cd S Ag Ga S S S Cd Cd S Ag Ga S S S Cd Cd S Ag Ga S S S Cd Cd S Ag Ga S S S Cd Cd S Ag Ga S S S Cd Cd S Ag Ga S S S Cd Cd S Ag Ga S S S Cd Cd S Ag Ga S S S Cd Cd S Ag Ga S S S Cd Cd S C C C C C C C C C C C C C C C C C C C C C C C C C C C C C C C C C C C C C C C C C C C C C C C C C C C C C C C C C C C C C C C C C C C C C C C C C C C C C C C C C C C C C C C C C C C C C C C C C C C C C C C C C C C C C C C C C C C C C C C C C C C C C C C C C C C C C C C C", "substrate_atoms": 96, "positions_from_the_learned_potential_A": [[3.53, 6.31, 7.59], [0.28, 0.88, 7.6], [5.91, 5.94, 6.97], [2.26, 1.44, 6.88], [5.86, 2.23, 9.06], [0.03, 4.65, 9.01], [3.3, 2.23, 9.03], [2.57, 4.67, 9.26], [0.05, 1.03, 11.22], [3.32, 5.68, 11.15], [2.58, 0.95, 11.13], [5.6, 5.62, 11.13], [2.57, 4.67, 13.04], [3.33, 2.24, 13.16], [0.03, 4.66, 13.2], [5.87, 2.24, 13.32], [3.31, 5.79, 15.22], [0.01, 1.21, 15.22], [5.85, 5.97, 15.22], [2.29, 1.23, 15.22], [5.87, 2.24, 17.11], [0.03, 4.66, 17.23], [3.33, 2.24, 17.27], [2.57, 4.67, 17.39], [0.01, 1.11, 19.28], [3.32, 5.69, 19.28], [2.54, 0.93, 19.28], [5.59, 5.68, 19.28], [2.57, 4.67, 21.18], [3.33, 2.24, 21.3], [0.03, 4.66, 21.34], [5.87, 2.24, 21.46], [3.31, 5.79, 23.35], [0.01, 1.21, 23.35], [5.85, 5.97, 23.35], [2.29, 1.23, 23.35], [5.88, 2.28, 25.23], [0.05, 4.71, 25.35], [3.33, 2.21, 25.4], [2.59, 4.65, 25.54], [6.55, 1.29, 27.44], [3.37, 5.67, 27.45], [2.55, 0.91, 27.43], [5.66, 5.71, 27.45], [2.65, 4.66, 29.35], [3.76, 2.44, 29.0], [0.28, 4.05, 28.89], [6.0, 1.99, 29.78], [3.53, 13.21, 7.59], [0.28, 7.78, 7.6], [5.91, 12.84, 6.97], [2.26, 8.34, 6.88], [5.86, 9.13, 9.06], [0.03, 11.56, 9.01], [3.3, 9.13, 9.03], [2.57, 11.57, 9.26], [0.05, 7.93, 11.22], [3.32, 12.59, 11.15], [2.58, 7.85, 11.13], [5.6, 12.52, 11.13], [2.57, 11.57, 13.04], [3.33, 9.15, 13.16], [0.03, 11.56, 13.2], [5.87, 9.14, 13.32], [3.31, 12.69, 15.22], [0.01, 8.12, 15.22], [5.85, 12.88, 15.22], [2.29, 8.13, 15.22], [5.87, 9.14, 17.11], [0.03, 11.56, 17.23], [3.33, 9.15, 17.27], [2.57, 11.57, 17.39], [0.01, 8.01, 19.28], [3.32, 12.59, 19.28], [2.54, 7.83, 19.28], [5.59, 12.58, 19.28], [2.57, 11.57, 21.18], [3.33, 9.15, 21.3], [0.03, 11.56, 21.34], [5.87, 9.14, 21.46], [3.31, 12.69, 23.35], [0.01, 8.12, 23.35], [5.85, 12.88, 23.35], [2.29, 8.13, 23.35], [5.88, 9.17, 25.24], [0.06, 11.61, 25.35], [3.33, 9.11, 25.4], [2.6, 11.55, 25.54], [6.56, 8.19, 27.47], [3.37, 12.58, 27.44], [2.55, 7.81, 27.43], [5.66, 12.62, 27.44], [2.65, 11.56, 29.34], [3.77, 9.35, 28.99], [0.28, 10.98, 28.89], [6.0, 8.92, 29.8], [5.6, 10.78, 43.52], [4.18, 11.05, 43.52], [5.53, 10.74, 39.99], [5.01, 12.09, 39.99], [5.55, 10.74, 36.51], [4.14, 11.02, 36.51], [5.5, 10.66, 33.04], [4.97, 12.01, 33.03], [3.66, 12.4, 43.52], [2.23, 12.67, 43.52], [3.58, 12.36, 39.99], [3.06, 13.71, 39.99], [3.61, 12.37, 36.51], [2.18, 12.64, 36.51], [3.55, 12.28, 33.03], [3.04, 13.63, 33.03], [1.32, 11.59, 43.52], [6.51, 11.86, 43.52], [1.25, 11.55, 39.99], [0.73, 12.9, 39.99], [1.28, 11.55, 36.51], [6.46, 11.82, 36.51], [1.22, 11.47, 33.03], [0.7, 12.83, 33.03], [4.05, 1.03, 43.52], [2.62, 1.31, 43.52], [3.97, 1.0, 39.99], [3.45, 2.35, 39.99], [4.0, 1.0, 36.51], [2.58, 1.27, 36.51], [3.95, 0.91, 33.03], [3.42, 2.26, 33.04], [1.71, 0.22, 43.52], [0.29, 0.49, 43.52], [1.64, 0.18, 39.99], [1.12, 1.53, 39.99], [1.66, 0.19, 36.51], [0.24, 0.46, 36.51], [1.61, 0.11, 33.03], [1.09, 1.46, 33.04], [5.99, 13.21, 43.52], [4.57, 13.49, 43.52], [5.92, 13.18, 39.99], [5.4, 0.72, 39.99], [5.94, 13.17, 36.51], [4.52, 13.45, 36.51], [5.89, 13.09, 33.03], [5.37, 0.64, 33.04], [4.43, 3.47, 43.52], [3.01, 3.74, 43.52], [4.36, 3.43, 39.99], [3.84, 4.78, 39.99], [4.39, 3.43, 36.51], [2.97, 3.7, 36.51], [4.33, 3.35, 33.05], [3.82, 4.7, 33.03], [2.1, 2.65, 43.52], [0.68, 2.93, 43.52], [2.03, 2.62, 39.99], [1.51, 3.97, 39.99], [2.05, 2.62, 36.51], [0.63, 2.9, 36.51], [2.0, 2.55, 33.04], [1.48, 3.9, 33.03], [6.38, 1.84, 43.52], [4.96, 2.12, 43.52], [6.31, 1.81, 39.99], [5.78, 3.16, 39.99], [6.34, 1.81, 36.51], [4.91, 2.08, 36.51], [6.28, 1.73, 33.06], [5.75, 3.08, 33.06], [4.82, 5.9, 43.52], [3.4, 6.18, 43.52], [4.75, 5.87, 39.99], [4.23, 7.22, 39.99], [4.77, 5.87, 36.52], [3.35, 6.14, 36.51], [4.72, 5.79, 33.04], [4.19, 7.14, 33.04], [2.49, 5.09, 43.52], [1.07, 5.37, 43.52], [2.42, 5.06, 39.99], [1.9, 6.41, 39.99], [2.44, 5.05, 36.51], [1.02, 5.33, 36.51], [2.39, 4.98, 33.04], [1.86, 6.33, 33.04], [0.16, 4.28, 43.52], [5.34, 4.55, 43.52], [0.09, 4.24, 39.99], [6.17, 5.59, 39.99], [0.11, 4.25, 36.51], [5.3, 4.52, 36.51], [0.06, 4.16, 33.05], [6.13, 5.51, 33.05], [5.21, 8.34, 43.52], [3.79, 8.61, 43.52], [5.14, 8.3, 39.99], [4.62, 9.65, 39.99], [5.16, 8.3, 36.51], [3.74, 8.59, 36.51], [5.11, 8.22, 33.05], [4.59, 9.57, 33.05], [2.88, 7.53, 43.52], [1.46, 7.8, 43.52], [2.81, 7.49, 39.99], [2.29, 8.84, 39.99], [2.84, 7.49, 36.51], [1.41, 7.77, 36.51], [2.77, 7.41, 33.04], [2.25, 8.77, 33.04], [0.55, 6.72, 43.52], [5.73, 6.99, 43.52], [0.47, 6.68, 39.99], [6.56, 8.03, 39.99], [0.5, 6.68, 36.51], [5.68, 6.95, 36.51], [0.43, 6.6, 33.04], [6.53, 7.95, 33.06], [3.27, 9.96, 43.52], [1.85, 10.24, 43.52], [3.2, 9.93, 39.99], [2.67, 11.28, 39.99], [3.23, 9.94, 36.51], [1.8, 10.2, 36.51], [3.17, 9.85, 33.04], [2.64, 11.2, 33.03], [0.94, 9.15, 43.52], [6.12, 9.43, 43.52], [0.86, 9.12, 39.99], [0.34, 10.47, 39.99], [0.89, 9.11, 36.51], [6.07, 9.39, 36.51], [0.83, 9.03, 33.05], [0.31, 10.38, 33.05]], "relaxed_positions_A": [[3.53, 6.31, 7.59], [0.28, 0.88, 7.6], [5.91, 5.94, 6.97], [2.26, 1.44, 6.88], [5.86, 2.23, 9.06], [0.03, 4.65, 9.01], [3.3, 2.23, 9.03], [2.57, 4.67, 9.26], [0.05, 1.03, 11.22], [3.32, 5.68, 11.15], [2.58, 0.95, 11.13], [5.6, 5.62, 11.13], [2.57, 4.67, 13.04], [3.33, 2.24, 13.16], [0.03, 4.66, 13.2], [5.87, 2.24, 13.32], [3.31, 5.79, 15.22], [0.01, 1.21, 15.22], [5.85, 5.97, 15.22], [2.29, 1.23, 15.22], [5.87, 2.24, 17.11], [0.03, 4.66, 17.23], [3.33, 2.24, 17.27], [2.57, 4.67, 17.39], [0.01, 1.11, 19.28], [3.32, 5.69, 19.28], [2.54, 0.93, 19.28], [5.59, 5.68, 19.28], [2.57, 4.67, 21.18], [3.33, 2.24, 21.3], [0.03, 4.66, 21.34], [5.87, 2.24, 21.46], [3.31, 5.79, 23.35], [0.01, 1.21, 23.35], [5.85, 5.97, 23.35], [2.29, 1.23, 23.35], [5.87, 2.26, 25.24], [0.04, 4.7, 25.37], [3.32, 2.2, 25.43], [2.59, 4.64, 25.54], [6.54, 1.26, 27.47], [3.35, 5.65, 27.46], [2.54, 0.9, 27.47], [5.65, 5.68, 27.47], [2.64, 4.65, 29.38], [3.73, 2.4, 29.11], [0.24, 4.09, 29.01], [6.01, 1.97, 29.8], [3.53, 13.21, 7.59], [0.28, 7.78, 7.6], [5.91, 12.84, 6.97], [2.26, 8.34, 6.88], [5.86, 9.13, 9.06], [0.03, 11.56, 9.01], [3.3, 9.13, 9.03], [2.57, 11.57, 9.26], [0.05, 7.93, 11.22], [3.32, 12.59, 11.15], [2.58, 7.85, 11.13], [5.6, 12.52, 11.13], [2.57, 11.57, 13.04], [3.33, 9.15, 13.16], [0.03, 11.56, 13.2], [5.87, 9.14, 13.32], [3.31, 12.69, 15.22], [0.01, 8.12, 15.22], [5.85, 12.88, 15.22], [2.29, 8.13, 15.22], [5.87, 9.14, 17.11], [0.03, 11.56, 17.23], [3.33, 9.15, 17.27], [2.57, 11.57, 17.39], [0.01, 8.01, 19.28], [3.32, 12.59, 19.28], [2.54, 7.83, 19.28], [5.59, 12.58, 19.28], [2.57, 11.57, 21.18], [3.33, 9.15, 21.3], [0.03, 11.56, 21.34], [5.87, 9.14, 21.46], [3.31, 12.69, 23.35], [0.01, 8.12, 23.35], [5.85, 12.88, 23.35], [2.29, 8.13, 23.35], [5.87, 9.16, 25.24], [0.04, 11.59, 25.37], [3.32, 9.1, 25.43], [2.59, 11.55, 25.54], [6.54, 8.16, 27.48], [3.34, 12.55, 27.46], [2.54, 7.8, 27.46], [5.64, 12.59, 27.47], [2.63, 11.55, 29.37], [3.72, 9.3, 29.1], [0.23, 11.0, 29.0], [5.99, 8.88, 29.81], [5.54, 10.73, 43.27], [4.12, 11.01, 43.27], [5.47, 10.7, 39.74], [4.94, 12.05, 39.74], [5.58, 10.71, 36.34], [4.16, 10.98, 36.34], [5.47, 10.66, 32.95], [4.95, 12.01, 32.95], [3.6, 12.36, 43.27], [2.17, 12.63, 43.27], [3.52, 12.32, 39.74], [3.0, 13.67, 39.74], [3.64, 12.33, 36.34], [2.21, 12.61, 36.34], [3.52, 12.29, 32.94], [3.0, 13.64, 32.94], [1.26, 11.54, 43.27], [6.45, 11.82, 43.27], [1.19, 11.51, 39.74], [0.67, 12.86, 39.74], [1.3, 11.52, 36.34], [6.49, 11.8, 36.34], [1.19, 11.48, 32.95], [0.67, 12.83, 32.94], [3.98, 0.99, 43.27], [2.56, 1.26, 43.27], [3.91, 0.95, 39.74], [3.39, 2.3, 39.74], [4.03, 0.96, 36.34], [2.61, 1.24, 36.34], [3.91, 0.92, 32.95], [3.39, 2.27, 32.94], [1.65, 0.18, 43.27], [0.23, 0.45, 43.27], [1.58, 0.14, 39.74], [1.06, 1.49, 39.74], [1.7, 0.15, 36.34], [0.27, 0.43, 36.34], [1.58, 0.11, 32.94], [1.06, 1.46, 32.96], [5.93, 13.17, 43.27], [4.51, 13.44, 43.27], [5.86, 13.13, 39.74], [5.33, 0.68, 39.74], [5.97, 13.15, 36.34], [4.55, 13.42, 36.34], [5.86, 13.1, 32.95], [5.34, 0.64, 32.96], [4.37, 3.42, 43.27], [2.95, 3.7, 43.27], [4.3, 3.39, 39.74], [3.78, 4.74, 39.74], [4.41, 3.4, 36.34], [2.99, 3.68, 36.34], [4.3, 3.36, 32.95], [3.78, 4.71, 32.94], [2.04, 2.61, 43.27], [0.62, 2.89, 43.27], [1.97, 2.58, 39.74], [1.45, 3.93, 39.74], [2.08, 2.59, 36.34], [0.66, 2.86, 36.34], [1.97, 2.54, 32.94], [1.45, 3.89, 32.94], [6.32, 1.8, 43.27], [4.89, 2.07, 43.27], [6.24, 1.76, 39.74], [5.72, 3.11, 39.74], [6.36, 1.78, 36.34], [4.93, 2.05, 36.34], [6.24, 1.73, 32.97], [5.73, 3.08, 32.96], [4.76, 5.86, 43.27], [3.34, 6.13, 43.27], [4.69, 5.83, 39.74], [4.17, 7.18, 39.74], [4.81, 5.84, 36.34], [3.38, 6.11, 36.34], [4.69, 5.79, 32.94], [4.17, 7.14, 32.95], [2.43, 5.05, 43.27], [1.01, 5.32, 43.27], [2.36, 5.01, 39.74], [1.83, 6.36, 39.74], [2.47, 5.02, 36.34], [1.05, 5.3, 36.34], [2.36, 4.98, 32.94], [1.84, 6.33, 32.94], [0.1, 4.24, 43.27], [5.28, 4.51, 43.27], [0.02, 4.2, 39.74], [6.11, 5.55, 39.74], [0.14, 4.21, 36.34], [5.32, 4.49, 36.34], [0.03, 4.17, 32.95], [6.12, 5.52, 32.95], [5.15, 8.3, 43.27], [3.73, 8.57, 43.27], [5.08, 8.26, 39.74], [4.56, 9.61, 39.74], [5.19, 8.27, 36.34], [3.77, 8.55, 36.34], [5.08, 8.23, 32.96], [4.56, 9.57, 32.96], [2.82, 7.48, 43.27], [1.4, 7.76, 43.27], [2.74, 7.45, 39.74], [2.22, 8.8, 39.74], [2.86, 7.46, 36.34], [1.44, 7.74, 36.34], [2.75, 7.42, 32.94], [2.23, 8.76, 32.95], [0.49, 6.67, 43.27], [5.67, 6.95, 43.27], [0.41, 6.64, 39.74], [6.5, 7.99, 39.74], [0.53, 6.65, 36.34], [5.72, 6.92, 36.34], [0.42, 6.6, 32.95], [6.5, 7.95, 32.97], [3.21, 9.92, 43.27], [1.78, 10.19, 43.27], [3.13, 9.89, 39.74], [2.61, 11.24, 39.74], [3.25, 9.89, 36.34], [1.82, 10.17, 36.34], [3.14, 9.85, 32.95], [2.62, 11.2, 32.95], [0.87, 9.11, 43.27], [6.06, 9.38, 43.27], [0.8, 9.07, 39.74], [0.28, 10.42, 39.74], [0.91, 9.08, 36.34], [6.1, 9.36, 36.34], [0.8, 9.04, 32.96], [0.28, 10.39, 32.95]], "largest_force_eV_per_A": 0.153}, "notes_on_the_results": {"warnings": ["C has few states at its Fermi level, which its faces, strain or doping can therefore move, and it's calculated without spin–orbit coupling. On this k-mesh its slab shows a gap of 0.20 eV, within which that level is unsure, and the standard errors allow half of it."]}, "run_times": ["structure search with the learned potential PET-MAD and D3 (232 atoms): 1,390 s on 16 vCPUs (AMD EPYC).", "r²SCAN+rVV10 potentials and edges of a bulk crystal in our DFT code (16 atoms): 10 s on 16 vCPUs (AMD EPYC).", "HSE06 band edges of a bulk crystal in our DFT code (16 atoms): 14 s on 16 vCPUs (AMD EPYC).", "r²SCAN+rVV10 relaxation of a slab in our DFT code, 6 runs (96 to 232 atoms): 78 to 4,304 s each on 16 vCPUs (Intel Xeon).", "r²SCAN+rVV10 single point of a slab in our DFT code, 4 runs (96 to 232 atoms): 225 to 558 s each on 60 vCPUs (AMD EPYC, Intel Xeon).", "r²SCAN+rVV10 single point of a slab in our DFT code (136 atoms): 177 s on 16 vCPUs (Intel Xeon)."]}